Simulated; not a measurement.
{"formula": "CsBS2", "space_group": "R-3c", "property": "band gap", "method": {"name": "HSE06, without phonons or spin–orbit coupling, but for the values that name the coupling", "program": "dft", "known_error": "In our tests on 150 semiconductors to which it gave 1 to 4 eV, HSE06 missed the measured gap by 0.3 eV on average, and was up to about 1 eV too narrow in ionic ones."}, "structure": {"cell": {"a": 16.384, "c": 9.229}, "sites": [["Cs", "18e", 0.4432, 0, 0.25], ["B", "18e", 0.1099, 0, 0.25], ["S", "18e", 0.2182, 0, 0.25], ["S", "18e", 0.8862, 0, 0.25]], "relaxed_in": "r²SCAN+rVV10", "starting_structure": "a guess, made by putting other elements into another crystal's structure, and relaxing or resizing it with learned potentials"}, "values": {"band_gap_eV": 3.85, "gap_type": "direct", "valence_top_at": "Γ", "conduction_bottom_at": "Γ", "least_direct_gap_eV": 3.85, "band_gap_with_spin_orbit_eV": 3.85}, "ground_state": {"method": "r²SCAN+rVV10", "program": "dft", "energy_above_hull_meV_per_atom": 0, "band_gap_eV": 3.13, "magnetic_order": "none"}, "notes_on_the_results": {"notes": ["Spin–orbit coupling doesn't change the gap in r²SCAN on this structure, and so is taken not to change HSE06's."]}, "run_times": {"this_property": ["HSE06 single point with band energies (24 atoms, 2×2×2 k-mesh, bands at 1 k-point): 18 s on 16 vCPUs (AMD EPYC).", "r²SCAN single point, 2 runs (24 atoms): 10 s (3×3×3 k-mesh) and 16 s (4×4×4 k-mesh) on 4 vCPUs (AMD EPYC).", "r²SCAN single point with band energies (24 atoms, 3×3×3 k-mesh, bands at 23 k-points): 10 s on 16 vCPUs (AMD EPYC).", "r²SCAN single point with band energies (24 atoms, 3×3×3 k-mesh, bands at 3 k-points): 15 s on 4 vCPUs (Intel Xeon).", "r²SCAN+SOC single point with band energies (24 atoms, 3×3×3 k-mesh, with a search for the band edges over many further k-points): 18 s on 16 vCPUs (AMD EPYC).", "Together these used 15 vCPU-minutes.", "Of these, the runs added for a study of the band edges with spin–orbit coupling (methods run: r²SCAN, r²SCAN+SOC) used 10 vCPU-minutes.", "A calculation may also rest on runs that weren't added for it."]}}